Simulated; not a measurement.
{"material": "I4mm BaSrTi₂O₆(100) [perovskite (110)] on R-3 CaSnO₃(10-14)", "family": "junctions of semiconductors and insulators", "design": {"substrate": "CaSnO3 R-3", "film": "BaSrTi2O6", "fit": 1}, "method": "One abrupt interface between two stoichiometric slabs in vacuum, at 0 K, with the film strained to the substrate. Indices are on the axes of each space group's standard setting. Each crystal was relaxed beforehand in r²SCAN+rVV10 in VASP. The learned potential PET-MAD ranked its faces and endings, and with D3 chose the arrangement, and but for magnetic metals and some other magnets set the film's thinning and inner displacements and each slab's far face, which DFT holds as they are. r²SCAN+rVV10 in our DFT code (PAW, 480 eV, dipole correction) relaxed up to 6 Å on each side of the interface, and the same atoms of each slab alone, for up to three pairs of endings. The values are those of the pair with the highest work of separation less the cost of its two cuts, which is the potential's less what the bare slabs gain in DFT. Band edges are those of the unstrained bulk crystals in HSE06, plus any spin–orbit shift from r²SCAN in VASP, lined up by the atoms' potentials in each slab's middle, and followed to the interface along any field there.", "check_against_measurements": {"summary": "The valence offsets were compared with published measurements on 103 pairs, whatever face was measured, and the conduction offsets on 40, many of them derived from measured gaps. They were 0.91 and 0.93 eV off (root mean square). Half of the valence offsets were within 0.38 eV, but 19 missed by over 1 eV, and the worst by 3.9 eV. Sorted afterwards, those with a face that is said to be made neutral by a partly filled plane, or with a warning of a field, did no better than predicting no change, and those with a gap of over 6 eV were about 1.2 eV off. The work and the dipole are unchecked. About a fifth of the library was added after this comparison: most of its magnets, ordered alloys and semimetals, every crystal of over 24 atoms, and those with Pr, Nd or a noble gas.", "properties": {"valence offset": {"bar": "missed, with a mean error in a change of 0.92 eV, against a bar of 0.35 and 1.76 for predicting no change", "least_change_taken_as_resolved": "0.95 eV"}, "conduction offset": {"bar": "missed, with a mean error in a change of 0.70 eV, against a bar of 0.35 and 1.42 for predicting no change", "least_change_taken_as_resolved": "0.95 eV"}}}, "known_limit": "Our DFT code often warns that a k-mesh, which is shifted off Γ, lacks the crystal's symmetry. For 107 bulk crystals with that warning, the HSE06 gaps were within 0.1 eV of VASP's. Its effect on the slabs is untested.", "warnings": ["BaSrTi₂O₆ is a small ordered cell, which stands for a crystal whose mixed atoms are usually disordered. Its gap and band edges may differ from a random one's by a few tenths of an eV.", "Nothing tests how far the two crystals would react in time, or whether this interface could be grown. Other faces, endings or oxygen contents can give very different values."], "caution": "Some of these results are doubtful; see the notes after them.", "substrate": {"formula": "CaSnO3", "space_group": "R-3", "lattice_lengths_A": [5.504, 5.504, 15.254], "face": "(10-14)", "cells_in_the_ending": 1, "outer_planes_before_relaxing": "O, SnO₂ at 0.8 Å, Ca at 1.1 Å, CaSn at 1.5 Å", "on_the_relaxed_bare_face": "each element's outermost atom lies at a depth of 0.0 Å for O, 1.0 Å for Sn and 1.1 Å for Ca", "hse06_gap_eV": 4.8, "r2scan_rvv10_gap_without_spin_orbit_coupling_eV": 3.74, "spin_orbit_coupling_included": true, "bare_ionisation_energy_eV": 7.89, "bare_electron_affinity_eV": 3.09}, "film": {"formula": "BaSrTi2O6", "space_group": "I4mm", "lattice_lengths_A": [5.577, 5.577, 7.928], "face": "(100)", "cells_in_the_ending": 1, "outer_planes_before_relaxing": "O₂, BaSrTi₂O₂ at 1.4 Å, O₄ at 2.8 Å (the cut goes through a plane of O₄, and leaves it partly filled, with O₂)", "on_the_relaxed_bare_face": "each element's outermost atom lies at a depth of 0.0 Å for O, 0.9 Å for Ba, 1.1 Å for Sr and 1.2 Å for Ti", "note": "The lattice lengths are the unstrained crystal's, and the bare levels the strained film's.", "hse06_gap_eV": 3.31, "r2scan_rvv10_gap_without_spin_orbit_coupling_eV": 2.23, "spin_orbit_coupling_included": true, "bare_ionisation_energy_eV": 6.97, "bare_electron_affinity_eV": 3.66}, "fit": "1 cell of BaSrTi₂O₆(100) on 1 of CaSnO₃(10-14), with [010] along [1-210], in 44.8 Å² and 140 atoms; the film is strained by +2.7% and −1.3% in the plane and −0.2% along its normal", "values": {"valence_offset_eV": 0.42, "conduction_offset_eV": -1.07, "work_of_separation_J_per_m2": 1.63, "shortest_distance_across_A": 1.97, "interface_dipole_eV": -0.5, "alignment": "straddling (type I), with the lower conduction edge in BaSrTi₂O₆ and the higher valence edge in BaSrTi₂O₆"}, "standard_errors": {}, "definitions": {"valence_offset_eV": "The film's valence edge less the substrate's.", "conduction_offset_eV": "The film's conduction edge less the substrate's.", "work_of_separation_J_per_m2": "The energy to part the interface into two relaxed slabs, with the film still strained.", "shortest_distance_across_A": "The shortest distance between an atom of the substrate and one of the film.", "interface_dipole_eV": "How far joining raises the film's levels against the substrate's, from where a common vacuum level puts them."}, "search": ["the learned potential PET-MAD, with D3's dispersion, relaxed 32 placings, and has a work of separation of 1.67 J/m² for this one", "CaSnO₃ ends, before relaxing and in one cell of its face, in O, SnO₂ at 0.8 Å, Ca at 1.1 Å, CaSn at 1.5 Å", "BaSrTi₂O₆ ends, before relaxing and in one cell of its face, in O₂, BaSrTi₂O₂ at 1.4 Å, O₄ at 2.8 Å (the cut goes through a plane of O₄, and leaves it partly filled, with O₂)", "BaSrTi₂O₆'s indices are on its ordered cell's axes, and its (100) is the (110) face of its parent perovskite"], "other_endings": [], "bonding": "shortest distance across 1.97 Å (Ti–O, the film's atom first); contacts within 1.17 times their covalent radii and 0.7 Å of both atoms' shortest: Ti–O 2.2 per nm² at 1.97 Å, O–Sn 2.2 per nm² at 2.09 Å, O–Ca 4.5 per nm² at 2.32–2.43 Å, Ba–O 2.2 per nm² at 2.66 Å, Sr–O 2.2 per nm² at 2.87 Å", "structure": {"cell_A": [[5.504, 0.0, 0.0], [0.0, 8.139, 0.0], [0.0, 0.0, 53.76]], "symbols": "O O O Sn Ca Ca Sn O O O O O O Sn Ca Ca Sn O O O O O O Sn Ca Ca Sn O O O O O O Sn Ca Ca Sn O O O O O O Sn Ca Ca Sn O O O O O O Sn Ca Ca Sn O O O O O O Sn Ca Ca Sn O O O O O Ba Sr Ti Ti O O O O O O Ba Sr Ti Ti O O O O O O Ba Sr Ti Ti O O O O O O Ba Sr Ti Ti O O O O O O Ba Sr Ti Ti O O O O O O Ba Sr Ti Ti O O O O O O Ba Sr Ti Ti O O O O", "substrate_atoms": 70, "positions_from_the_learned_potential_A": [[3.83, 0.21, 6.91], [5.06, 5.6, 7.53], [0.91, 1.28, 7.62], [5.43, 7.57, 7.87], [5.49, 3.33, 7.99], [2.92, 5.33, 8.29], [2.73, 0.9, 8.43], [1.75, 7.17, 8.76], [3.36, 2.91, 8.63], [4.33, 8.09, 9.52], [1.13, 4.16, 9.76], [2.09, 1.3, 10.43], [3.7, 5.09, 10.48], [2.74, 3.21, 10.7], [2.74, 7.13, 10.96], [0.01, 0.78, 11.23], [0.0, 4.69, 11.41], [4.54, 2.82, 11.62], [0.66, 6.6, 11.72], [1.63, 3.71, 12.37], [3.88, 7.91, 12.75], [4.84, 5.01, 13.41], [0.96, 0.67, 13.47], [0.0, 6.93, 13.7], [0.0, 2.7, 13.89], [2.75, 4.5, 14.2], [2.75, 0.27, 14.39], [1.79, 6.53, 14.62], [3.42, 2.19, 14.69], [4.38, 7.43, 15.34], [1.12, 3.49, 15.73], [2.09, 0.59, 16.39], [3.71, 4.39, 16.45], [2.75, 2.51, 16.68], [2.75, 6.43, 16.87], [0.0, 0.08, 17.18], [5.5, 3.99, 17.37], [4.54, 2.11, 17.6], [0.67, 5.91, 17.66], [1.63, 3.01, 18.32], [3.88, 7.21, 18.7], [4.84, 4.31, 19.36], [0.96, 8.11, 19.42], [0.0, 6.23, 19.65], [0.0, 2.01, 19.85], [2.75, 3.8, 20.15], [2.75, 7.71, 20.35], [1.79, 5.83, 20.58], [3.42, 1.5, 20.64], [4.38, 6.73, 21.3], [1.12, 2.8, 21.68], [2.1, 8.03, 22.34], [3.7, 3.7, 22.43], [2.75, 1.81, 22.64], [2.74, 5.73, 22.81], [5.49, 7.57, 23.1], [0.01, 3.29, 23.34], [4.52, 1.44, 23.61], [0.65, 5.23, 23.57], [1.6, 2.3, 24.27], [3.89, 6.46, 24.66], [4.96, 3.64, 25.38], [0.94, 7.45, 25.23], [0.05, 5.6, 25.57], [5.45, 1.24, 25.98], [2.87, 3.15, 25.94], [2.72, 7.12, 26.19], [1.88, 5.15, 26.37], [3.23, 0.89, 26.4], [4.49, 6.5, 27.31], [4.02, 7.02, 46.85], [1.56, 3.17, 46.84], [2.81, 1.01, 45.95], [2.76, 5.07, 45.72], [0.27, 3.0, 45.66], [5.31, 7.02, 45.67], [0.02, 1.08, 45.75], [0.08, 5.14, 45.68], [1.28, 3.0, 44.17], [3.97, 3.14, 44.53], [4.3, 7.18, 44.19], [1.6, 7.17, 44.51], [0.03, 5.04, 42.93], [0.08, 0.93, 42.96], [2.76, 7.03, 42.98], [2.85, 2.92, 42.98], [2.78, 5.18, 42.98], [2.84, 1.09, 42.98], [4.19, 7.17, 41.58], [1.42, 7.17, 41.58], [1.44, 3.1, 41.57], [4.18, 3.1, 41.57], [2.81, 0.97, 40.19], [2.81, 4.99, 40.19], [0.06, 2.94, 40.19], [0.06, 7.01, 40.19], [0.06, 1.11, 40.19], [0.06, 5.17, 40.19], [1.44, 3.1, 38.8], [4.18, 3.1, 38.8], [4.19, 7.17, 38.79], [1.42, 7.17, 38.78], [0.06, 5.04, 37.4], [0.06, 0.92, 37.4], [2.81, 7.01, 37.4], [2.81, 2.94, 37.4], [2.81, 5.18, 37.4], [2.81, 1.11, 37.4], [4.19, 7.17, 36.01], [1.42, 7.17, 36.02], [1.44, 3.1, 36.0], [4.18, 3.1, 36.0], [2.81, 0.97, 34.62], [2.81, 4.99, 34.62], [0.06, 2.94, 34.62], [0.06, 7.01, 34.62], [0.06, 1.11, 34.62], [0.06, 5.17, 34.62], [1.44, 3.1, 33.2], [4.17, 3.13, 33.29], [4.29, 7.19, 33.15], [1.53, 7.11, 33.27], [0.07, 5.05, 31.88], [0.04, 0.89, 31.87], [2.76, 7.05, 31.81], [2.77, 2.92, 31.83], [2.87, 5.2, 31.76], [2.81, 1.06, 31.88], [4.21, 7.21, 30.2], [1.38, 7.23, 30.55], [1.64, 3.1, 30.36], [4.4, 2.87, 30.63], [2.82, 1.06, 29.02], [2.78, 5.18, 29.07], [5.32, 3.1, 29.08], [0.1, 6.84, 28.91], [0.26, 1.47, 28.4], [0.25, 5.05, 29.16], [3.9, 3.37, 28.02], [1.64, 7.18, 27.98]], "relaxed_positions_A": [[3.83, 0.21, 6.91], [5.06, 5.6, 7.53], [0.91, 1.28, 7.62], [5.43, 7.57, 7.87], [5.49, 3.33, 7.99], [2.92, 5.33, 8.29], [2.73, 0.9, 8.43], [1.75, 7.17, 8.76], [3.36, 2.91, 8.63], [4.33, 8.09, 9.52], [1.13, 4.16, 9.76], [2.09, 1.3, 10.43], [3.7, 5.09, 10.48], [2.74, 3.21, 10.7], [2.74, 7.13, 10.96], [0.01, 0.78, 11.23], [0.0, 4.69, 11.41], [4.54, 2.82, 11.62], [0.66, 6.6, 11.72], [1.63, 3.71, 12.37], [3.88, 7.91, 12.75], [4.84, 5.01, 13.41], [0.96, 0.67, 13.47], [0.0, 6.93, 13.7], [0.0, 2.7, 13.89], [2.75, 4.5, 14.2], [2.75, 0.27, 14.39], [1.79, 6.53, 14.62], [3.42, 2.19, 14.69], [4.38, 7.43, 15.34], [1.12, 3.49, 15.73], [2.09, 0.59, 16.39], [3.71, 4.39, 16.45], [2.75, 2.51, 16.68], [2.75, 6.43, 16.87], [0.0, 0.08, 17.18], [5.5, 3.99, 17.37], [4.54, 2.11, 17.6], [0.67, 5.91, 17.66], [1.63, 3.01, 18.32], [3.88, 7.21, 18.7], [4.84, 4.31, 19.36], [0.96, 8.11, 19.42], [0.0, 6.23, 19.65], [0.0, 2.01, 19.85], [2.75, 3.8, 20.15], [2.75, 7.71, 20.35], [1.79, 5.83, 20.58], [3.42, 1.5, 20.64], [4.38, 6.73, 21.3], [1.12, 2.8, 21.68], [2.1, 8.03, 22.33], [3.71, 3.7, 22.44], [2.75, 1.82, 22.64], [2.74, 5.73, 22.82], [5.49, 7.57, 23.1], [0.01, 3.29, 23.34], [4.52, 1.44, 23.6], [0.64, 5.23, 23.57], [1.6, 2.3, 24.27], [3.89, 6.46, 24.66], [4.96, 3.65, 25.37], [0.94, 7.45, 25.23], [0.05, 5.59, 25.57], [5.46, 1.24, 25.97], [2.87, 3.15, 25.95], [2.71, 7.11, 26.19], [1.88, 5.14, 26.36], [3.23, 0.89, 26.4], [4.49, 6.5, 27.32], [4.02, 7.02, 46.85], [1.56, 3.17, 46.83], [2.81, 1.01, 45.95], [2.76, 5.07, 45.71], [0.27, 2.99, 45.65], [5.31, 7.02, 45.67], [0.02, 1.08, 45.74], [0.08, 5.14, 45.67], [1.28, 3.0, 44.16], [3.97, 3.14, 44.53], [4.3, 7.18, 44.19], [1.6, 7.17, 44.5], [0.03, 5.04, 42.92], [0.08, 0.93, 42.96], [2.76, 7.02, 42.97], [2.85, 2.92, 42.98], [2.78, 5.18, 42.97], [2.84, 1.09, 42.98], [4.19, 7.17, 41.58], [1.42, 7.17, 41.58], [1.44, 3.1, 41.57], [4.18, 3.1, 41.56], [2.81, 0.97, 40.18], [2.81, 4.99, 40.18], [0.06, 2.94, 40.18], [0.06, 7.0, 40.18], [0.05, 1.1, 40.18], [0.06, 5.17, 40.18], [1.44, 3.1, 38.79], [4.18, 3.1, 38.79], [4.19, 7.17, 38.78], [1.42, 7.17, 38.78], [0.06, 5.04, 37.4], [0.06, 0.92, 37.4], [2.81, 7.01, 37.4], [2.81, 2.94, 37.4], [2.81, 5.17, 37.4], [2.81, 1.1, 37.4], [4.19, 7.17, 36.01], [1.42, 7.17, 36.01], [1.44, 3.1, 36.0], [4.18, 3.1, 36.0], [2.81, 0.97, 34.61], [2.81, 4.99, 34.61], [0.06, 2.94, 34.61], [0.06, 7.0, 34.61], [0.05, 1.1, 34.61], [0.06, 5.17, 34.61], [1.44, 3.1, 33.2], [4.17, 3.13, 33.29], [4.28, 7.19, 33.15], [1.52, 7.11, 33.27], [0.07, 5.05, 31.87], [0.05, 0.9, 31.87], [2.77, 7.05, 31.81], [2.78, 2.92, 31.83], [2.87, 5.2, 31.76], [2.81, 1.06, 31.88], [4.21, 7.21, 30.2], [1.37, 7.23, 30.55], [1.63, 3.09, 30.37], [4.4, 2.86, 30.62], [2.82, 1.06, 29.02], [2.78, 5.19, 29.09], [5.33, 3.11, 29.07], [0.1, 6.84, 28.91], [0.29, 1.5, 28.36], [0.25, 5.05, 29.16], [3.89, 3.37, 28.03], [1.65, 7.17, 27.98]], "largest_force_eV_per_A": 0.03}, "notes_on_the_results": {"warnings": ["In the slab of BaSrTi₂O₆, the elements' potentials have shifted from the bulk's by amounts that differ by 0.29 eV, and their mean places its edges.", "BaSrTi₂O₆'s bare levels, and so the dipole, are those of its partly filled plane, and may be far from a real surface's. So may the line-up, where the crystals hardly bond."]}, "run_times": ["structure search with the learned potential PET-MAD and D3 (140 atoms): 433 s on 16 vCPUs (AMD EPYC).", "r²SCAN+rVV10 potentials and edges of a bulk crystal in our DFT code, 2 runs (10 atoms): 6 to 10 s each on 16 vCPUs (AMD EPYC).", "HSE06 band edges of a bulk crystal in our DFT code, 2 runs (10 atoms): 11 to 25 s each on 16 vCPUs (AMD EPYC, Intel Xeon).", "r²SCAN+rVV10 relaxation of a slab in our DFT code, 3 runs (70 to 140 atoms): 96 to 547 s each on 16 vCPUs (Intel Xeon).", "r²SCAN+rVV10 single point of a slab in our DFT code, 3 runs (70 to 140 atoms): 52 to 265 s each on 16 vCPUs (Intel Xeon)."]}